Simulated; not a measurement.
{"property": "how strain changes a point defect's energies", "host": "bixbyite In2O3", "formula": "In2O3", "defect": "Cu on a site of In", "symbol": "Cu_In", "method": "Plane-wave PAW DFT, in a supercell of 160 sites with one k-point away from Γ, Gaussian smearing of 0.01 eV and no symmetry, at 0 K and without vibrations, dispersion or spin–orbit coupling. Each charge starts from its own lowest site, structure and spin, which a search of many sites, rebonded shapes and random moves had found in r²SCAN and HSE06, without strain. HSE06 relaxed the atoms to 0.005 eV/Å without strain, and to 0.01 at each strain of the series. DD-r²SCAN, r²SCAN and HSEsol each moved the atoms again, without strain. Each method has its own lattice and elastic constants, and its cutoff's middle is 510 eV in HSE06, 570 eV in DD-r²SCAN, 570 eV in r²SCAN and 570 eV in HSEsol. DD-r²SCAN is a dielectric-dependent global hybrid on r²SCAN, whose 23.2% of exact exchange is the inverse of r²SCAN's optical permittivity. Each relaxed cell was searched for lower electronic states, with an open shell's net spin held. A strained one starts from the unstrained structure and magnetic order, so another form may come lower under strain. Dipoles come from the stress less the perfect supercell's, averaged over the defect's own symmetry. Charged formation energies have Kumagai and Oba's correction, with r²SCAN's static permittivity and its slope in the strain. Their dipoles take the band edge's own slope, in place of the program's estimated offset.", "known_error": "Against measurements, and as a share of their mean size, HSE06 missed the volumes of 12 dopants in Si, Ge, GaAs and diamond by 20% on average, the pressure shifts of 16 levels in Si, Ge, GaAs and InP by 19%, and the traceless dipoles of 6 defects in Si and diamond by 26%, with every clear sign right. Most of those levels' shifts are largely the band's own. No other host was checked, and so no oxide or nitride.", "definitions": "Strain and stress are positive in tension. The conventional cell's a lies along x and its b in the plane of x and y, and tensors are listed as xx, yy, zz, yz, xz and xy. The elastic dipole is minus the formation energy's slope in the strain, with the atoms' chemical potentials fixed. The relaxation volume is that energy's slope in the pressure, where 1 Å³ is 6.24 meV/GPa. It's the crystal's change of volume at a fixed number of sites. An atom's listed neighbours are only its nearest, and may leave out bonds that are over about a tenth longer. A charged defect's values depend on where its electrons go, and have the Fermi level tied to the valence band's top unless they name the conduction band. Where a strain splits either edge, dipoles and slopes take its mean, while the series takes the highest valence state and the lowest conduction one. Under biaxial strain the crystal is a film on the named plane with a free face, and under uniaxial stress a bar along the named direction with free sides, both by linear elasticity. Planes or directions that are alike in HSE06 are listed apart where another method tells them apart. They may be alike only by chance. Otherwise that method's state has less symmetry, or a slight distortion was averaged away in HSE06, and then which of them is singled out is arbitrary. Slopes are for the printed orientation under each equivalent plane or direction. The series takes at each sign the one that lowers the energy most, as if the defect could turn. Each charge is oriented and turned by itself, so the difference of two charges' printed slopes needn't be a level's. The values hold only for the printed form and its copies under the host's symmetry. Any form on an unlike site or along an unlike bond wasn't strained, though it can lie close in energy and have slopes of the other sign.", "notes": ["At the charge +1: Another spin lay close in the search, so the spin is uncertain.", "All the methods share a supercell and k-point that needn't have the host's symmetry. Where an unpaired electron has nearly equal orbitals to choose from, that can pick one or turn the dipole.", "r²SCAN has no value for the charge +1, since a carrier spread over the supercell."], "host_crystal": {"space_group": "Ia-3", "a_b_c_Å": {"HSE06": [10.139, 10.139, 10.139], "DD-r²SCAN": [10.079, 10.079, 10.079], "r²SCAN": [10.157, 10.157, 10.157], "HSEsol": [10.058, 10.058, 10.058]}, "volume_per_atom_Å3": {"HSE06": 13.03, "DD-r²SCAN": 12.8, "r²SCAN": 13.1, "HSEsol": 12.72}, "bulk_modulus_GPa": {"HSE06": 171, "DD-r²SCAN": 186, "r²SCAN": 169, "HSEsol": 183}, "elastic_constants_in_HSE06_GPa": {"C11": 260, "C12": 127, "C44": 67}, "band_gap_eV": {"HSE06": 2.64, "DD-r²SCAN": 3.67, "r²SCAN": 1.67, "HSEsol": 2.68}, "gap_under_pressure_meV_per_GPa": {"HSE06": 37.1, "DD-r²SCAN": 35.6, "r²SCAN": 33.7, "HSEsol": 34.7}, "dipole_to_add_per_unit_charge_for_the_conduction_band_in_HSE06_eV": [6.3, 6.3, 6.3, 0.0, 0.0, 0.0]}, "states": [{"charge": 1, "net_spin_μB": 3, "structure_in_HSE06": {"point_group_within_0.04_Å": "1", "in_words": "One Cu has 6 O at 1.99 to 2.07 Å, and lies on a site of In, which in the perfect crystal has 6 neighbours at a mean 2.18 Å. The host's other largest moves are O by 0.31 Å. The largest moments, in μB, are 1.05 on Cu, 0.82 on O, 0.21 on O and 0.18 on O.", "nearest_atoms_Å": ["Cu 0.00 0.00 0.00", "O -0.82 1.23 -1.32", "O -1.29 0.85 1.29", "O 0.77 -1.24 1.41", "O -1.24 -1.38 -0.86", "O 1.39 -0.98 -1.18", "O 1.35 1.29 0.90"]}, "Bader_charges_and_volumes_in_HSE06": "Cu +1.50 e and 8.3 Å³; the perfect host's In +1.97 e and 12.1 Å³; the perfect host's O -1.32 e and 13.6 Å³", "elastic_dipole_eV": {"HSE06": [-7.4, -4.9, -8.3, -0.3, 0.0, 0.4], "DD-r²SCAN": [-8.0, -5.7, -8.9, -0.4, -0.2, 0.3], "HSEsol": [-8.2, -5.6, -9.6, -0.4, 0.2, 0.3]}, "relaxation_volume_Å3": {"HSE06": -6.4, "DD-r²SCAN": -6.5, "HSEsol": -6.8}, "relaxation_volume_with_the_Fermi_level_at_the_conduction_band_Å3": {"HSE06": -0.5, "DD-r²SCAN": -0.8, "HSEsol": -1.3}, "slopes_of_the_formation_energy": {"meV_per_%_of_biaxial_strain": {"(0 0 1)": {"HSE06": 42, "DD-r²SCAN": 47, "HSEsol": 41}, "(0 1 0)": {"HSE06": 109, "DD-r²SCAN": 111, "HSEsol": 121}, "(1 0 0)": {"HSE06": 61, "DD-r²SCAN": 65, "HSEsol": 69}}, "meV_per_%_of_strain_under_uniaxial_stress": {"[1 1 0]": {"HSE06": 9, "DD-r²SCAN": 12, "HSEsol": 10}, "[1 -1 0]": {"HSE06": 19, "DD-r²SCAN": 20, "HSEsol": 19}, "[1 0 -1]": {"HSE06": 36, "DD-r²SCAN": 35, "HSEsol": 44}, "[1 0 1]": {"HSE06": 37, "DD-r²SCAN": 41, "HSEsol": 38}, "[0 1 -1]": {"HSE06": 16, "DD-r²SCAN": 18, "HSEsol": 18}, "[0 1 1]": {"HSE06": 25, "DD-r²SCAN": 27, "HSEsol": 29}}}}, {"charge": 0, "net_spin_μB": 2, "structure_in_HSE06": {"point_group_within_0.04_Å": "-3", "in_words": "One Cu has 6 O at 2.05 Å, and lies on a site of In, which in the perfect crystal has 6 neighbours at a mean 2.18 Å. The largest moments, in μB, are 1.04 on Cu, 0.14 on O, 0.14 on O and 0.14 on O.", "nearest_atoms_Å": ["Cu 0.00 0.00 0.00", "O -1.29 -1.33 -0.88", "O 0.88 -1.29 1.33", "O -0.88 1.29 -1.33", "O -1.33 0.88 1.29", "O 1.29 1.33 0.88", "O 1.33 -0.88 -1.29"]}, "Bader_charges_and_volumes_in_HSE06": "Cu +1.50 e and 8.4 Å³", "elastic_dipole_eV": {"HSE06": [-9.1, -9.1, -9.1, -0.6, -0.6, 0.6], "DD-r²SCAN": [-10.2, -10.2, -10.2, -0.7, -0.7, 0.7], "r²SCAN": [-8.8, -8.8, -8.8, -0.5, -0.5, 0.5], "HSEsol": [-9.8, -9.8, -9.8, -0.6, -0.6, 0.6]}, "relaxation_volume_Å3": {"HSE06": -8.5, "DD-r²SCAN": -8.8, "r²SCAN": -8.4, "HSEsol": -8.6}, "slopes_of_the_formation_energy": {"meV_per_%_of_biaxial_strain": {"(0 0 1), (0 1 0), (1 0 0)": {"HSE06": 93, "DD-r²SCAN": 101, "r²SCAN": 88, "HSEsol": 97}}, "meV_per_%_of_strain_under_uniaxial_stress": {"[1 1 0], [1 0 -1], [0 1 -1]": {"HSE06": 23, "DD-r²SCAN": 26, "r²SCAN": 23, "HSEsol": 25}, "[1 -1 0], [1 0 1], [0 1 1]": {"HSE06": 40, "DD-r²SCAN": 44, "r²SCAN": 37, "HSEsol": 41}}}}, {"charge": -1, "net_spin_μB": 1, "structure_in_HSE06": {"point_group_within_0.04_Å": "2", "in_words": "One Cu has 2 O at 1.99 Å and 2 O at 2.17 Å, and lies on a site of In, which in the perfect crystal has 6 neighbours at a mean 2.19 Å. The largest moments, in μB, are 0.76 on Cu.", "nearest_atoms_Å": ["Cu 0.00 0.00 0.00", "O 1.39 -1.07 0.93", "O 1.39 1.07 -0.93", "O -1.30 -1.12 1.32", "O -1.30 1.12 -1.33"]}, "Bader_charges_and_volumes_in_HSE06": "Cu +1.28 e and 10.5 Å³", "elastic_dipole_eV": {"HSE06": [-2.4, -3.8, -2.7, 3.1, 0.0, 0.0], "DD-r²SCAN": [-2.8, -4.3, -3.3, 3.1, 0.0, 0.0], "r²SCAN": [-2.9, -4.3, -3.3, 3.1, 0.0, 0.0], "HSEsol": [-3.1, -4.4, -3.4, 3.1, 0.0, 0.0]}, "relaxation_volume_Å3": {"HSE06": -2.8, "DD-r²SCAN": -3.0, "r²SCAN": -3.3, "HSEsol": -3.2}, "relaxation_volume_with_the_Fermi_level_at_the_conduction_band_Å3": {"HSE06": -8.7, "DD-r²SCAN": -8.7, "r²SCAN": -8.7, "HSEsol": -8.7}, "slopes_of_the_formation_energy": {"meV_per_%_of_biaxial_strain": {"(0 0 1)": {"HSE06": 35, "DD-r²SCAN": 38, "r²SCAN": 40, "HSEsol": 41}, "(0 1 0)": {"HSE06": 14, "DD-r²SCAN": 18, "r²SCAN": 19, "HSEsol": 19}, "(1 0 0)": {"HSE06": 42, "DD-r²SCAN": 47, "r²SCAN": 47, "HSEsol": 47}}, "meV_per_%_of_strain_under_uniaxial_stress": {"[1 1 0], [1 -1 0]": {"HSE06": 12, "DD-r²SCAN": 13, "r²SCAN": 13, "HSEsol": 14}, "[1 0 -1], [1 0 1]": {"HSE06": 5, "DD-r²SCAN": 6, "r²SCAN": 6, "HSEsol": 7}, "[0 1 -1]": {"HSE06": 55, "DD-r²SCAN": 56, "r²SCAN": 57, "HSEsol": 57}, "[0 1 1]": {"HSE06": -26, "DD-r²SCAN": -24, "r²SCAN": -25, "HSEsol": -25}}}}], "levels": [{"transition": "(+1/0)", "above_the_valence_band_eV": {"HSE06": 0.3, "DD-r²SCAN": 0.78, "HSEsol": 0.22}, "growth_of_its_distance_from_the_valence_band_meV_per_GPa": {"HSE06": -13, "DD-r²SCAN": -15, "HSEsol": -11}, "growth_of_its_distance_from_the_conduction_band_meV_per_GPa": {"HSE06": 50, "DD-r²SCAN": 50, "HSEsol": 46}}, {"transition": "(0/-1)", "notes": ["These charges' lowest forms are different centres, on unlike sites. So this level and its shifts hold only if the defect can move from one to the other."], "above_the_valence_band_eV": {"HSE06": 1.65, "DD-r²SCAN": 2.22, "r²SCAN": 1.57, "HSEsol": 1.77}, "growth_of_its_distance_from_the_valence_band_meV_per_GPa": {"HSE06": 36, "DD-r²SCAN": 36, "r²SCAN": 32, "HSEsol": 34}, "growth_of_its_distance_from_the_conduction_band_meV_per_GPa": {"HSE06": 1, "DD-r²SCAN": -1, "r²SCAN": 2, "HSEsol": 1}}], "agreement_of_the_methods": "Each of the defect's volumes and slopes has 3 to 4 methods. Of the 26 that aren't close to zero, they agree on every sign, and their range is a median 12% of the largest size. They agree on the order of the charges' volumes. With r²SCAN in a supercell of 320 sites with its own shape and k-point, the relaxation volume of the charge 0 is -8.5 Å³ against -8.4, which differs by 1% of the host's volume per atom. Its dipole's components change by up to 0.1 eV and its principal values by 0.1, of at most 9.4. With r²SCAN in a supercell of 320 sites with its own shape and k-point, the relaxation volume of the charge -1 is -3.4 Å³ against -3.3, which differs by 0% of the host's volume per atom. Its dipole's components change by up to 0.1 eV and its principal values by 0.1, of at most 7.0.", "series_in_HSE06": {"hydrostatic_pressure": {"volume_change_%": [-1.5, 0.0, 1.5], "pressure_GPa": [2.66, 0.0, -2.47], "band_gap_eV": [2.734, 2.637, 2.543], "charge_+1": {"change_in_formation_energy_meV": [-108, 0, 98], "the_same_at_the_conduction_band_meV": [-12, 0, 4], "mean_distance_from_Cu_to_its_6_nearest_O_Å": [2.023, 2.035, 2.047]}, "charge_0": {"change_in_formation_energy_meV": [-141, 0, 132], "mean_distance_from_Cu_to_its_6_nearest_O_Å": [2.04, 2.053, 2.066]}, "charge_-1": {"change_in_formation_energy_meV": [-48, 0, 40], "mean_distance_from_Cu_to_its_4_nearest_O_Å": [2.07, 2.079, 2.087]}, "(+1/0)_above_the_valence_band_eV": [0.268, 0.301, 0.335], "(0/-1)_between_different_centres_above_the_valence_band_eV": [1.745, 1.652, 1.56]}, "biaxial_strain_on_(0 0 1)_unless_another_is_named": {"strain_%": [-2.0, -1.0, 0.0, 1.0, 2.0], "stress_GPa": [-5.54, -2.7, 0.0, 2.56, 4.99], "volume_change_per_unit_strain": 1.02, "band_gap_eV": [2.72, 2.685, 2.637, 2.558, 2.467], "rise_of_the_valence_top_beyond_its_mean_slope_meV": [38, 15, 0, 13, 33], "charge_+1": {"plane": ["(0 1 0)", "(0 1 0)", null, "(0 0 1)", "(0 0 1)"], "change_in_formation_energy_meV": [-217, -104, 0, 48, 95], "the_same_at_the_conduction_band_meV": [-135, -56, 0, -31, -76], "mean_distance_from_Cu_to_its_6_nearest_O_Å": [2.021, 2.027, 2.035, 2.042, 2.048]}, "charge_0": {"change_in_formation_energy_meV": [-196, -96, 0, 91, 177], "mean_distance_from_Cu_to_its_6_nearest_O_Å": [2.036, 2.044, 2.053, 2.062, 2.072]}, "charge_-1": {"plane": ["(1 0 0)", "(1 0 0)", null, "(0 1 0)", "(0 1 0)"], "change_in_formation_energy_meV": [-127, -58, 0, -4, -26], "mean_distance_from_Cu_to_its_4_nearest_O_Å": [2.062, 2.07, 2.079, 2.08, 2.082]}, "(+1/0)_above_the_valence_band_eV": [0.322, 0.309, 0.301, 0.343, 0.383], "(0/-1)_between_different_centres_above_the_valence_band_eV": [1.721, 1.689, 1.652, 1.557, 1.449]}, "uniaxial_stress_along_[1 1 0]_unless_another_is_named": {"strain_%": [-1.0, 0.0, 1.0], "stress_GPa": [-1.81, 0.0, 1.74], "volume_change_per_unit_strain": 0.35, "band_gap_eV": [2.654, 2.637, 2.612], "rise_of_the_valence_top_beyond_its_mean_slope_meV": [5, 0, 3], "charge_+1": {"direction": ["[1 0 1]", null, "[1 1 0]"], "change_in_formation_energy_meV": [-33, 0, 10], "the_same_at_the_conduction_band_meV": [-16, 0, -15], "mean_distance_from_Cu_to_its_6_nearest_O_Å": [2.032, 2.035, 2.037]}, "charge_0": {"direction": ["[1 -1 0]", null, "[1 1 0]"], "change_in_formation_energy_meV": [-41, 0, 22], "mean_distance_from_Cu_to_its_6_nearest_O_Å": [2.05, 2.053, 2.056]}, "charge_-1": {"direction": ["[0 1 -1]", null, "[0 1 1]"], "change_in_formation_energy_meV": [-61, 0, -31], "mean_distance_from_Cu_to_its_4_nearest_O_Å": [2.066, 2.079, 2.072]}, "(+1/0)_above_the_valence_band_eV": [0.293, 0.301, 0.312], "(0/-1)_between_different_centres_above_the_valence_band_eV": [1.632, 1.652, 1.599]}}, "run_times": ["HSE06 relaxation and search for lower states of the perfect supercell, in the DFT code (160 atoms): 33 s on one H200.", "HSE06 relaxation and search for lower states, in the DFT code, 3 runs (160 atoms): 34 to 50 s each on one H200.", "HSE06 relaxations and searches for lower states under strain of the perfect supercell, in the DFT code (160 atoms): 53 s on one H100.", "HSE06 relaxations and searches for lower states under strain of the perfect supercell, in the DFT code, 8 runs (160 atoms): 51 to 116 s each on one H200.", "HSE06 relaxations and searches for lower states under strain, in the DFT code, 3 runs (160 atoms): 199 to 280 s each on one H200.", "DD-r²SCAN relaxation and search for lower states of the perfect supercell, in the DFT code (160 atoms): 50 s on one H100.", "DD-r²SCAN relaxation and search for lower states, in the DFT code, 3 runs (160 atoms): 44 to 65 s each on one H200.", "r²SCAN relaxation and search for lower states of the perfect supercell, in the DFT code (160 atoms): 91 s on 16 vCPUs (AMD EPYC).", "r²SCAN relaxation and search for lower states, in the DFT code, 3 runs (160 atoms): 121 to 183 s each on 16 vCPUs (AMD EPYC).", "HSEsol relaxation and search for lower states of the perfect supercell, in the DFT code (160 atoms): 105 s on one H200.", "HSEsol relaxation and search for lower states, in the DFT code, 3 runs (160 atoms): 45 to 72 s each on one H200.", "r²SCAN relaxation and search for lower states of the perfect supercell, in the DFT code (320 atoms): 184 s on 32 vCPUs (AMD EPYC).", "r²SCAN relaxation and search for lower states, in the DFT code, 3 runs (320 atoms): 334 to 550 s each on 32 vCPUs (AMD EPYC, Intel Xeon)."]}